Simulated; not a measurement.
{"series": "Reactions with HN(CH3)2 in the gas: protolysis, by its H–N(CH3)2, at a precursor's dmap", "what_changes": "the precursor, which may be a fragment of one or the product of its earlier exchanges, and may never have been made", "about": "These values are gathered from the members' own records, and the series may have further members that aren't given here. A pair of members is compared in the methods that have both. The methods disagree on it if two put it in opposite orders, each by more than any stated margin, and it's otherwise too close to tell if one is within that margin. Signs are counted likewise. A percentage is null where the mean size is within the margin. Agreement between methods doesn't show that they're right.", "quantities": [{"quantity": "the reaction's enthalpy at 298 K, in kJ/mol", "methods_and_checks": ["Single points in def2-TZVPD in PySCF, on ωB97X-D3(BJ) structures (or in a few cases ωB97X-V's) that the learned potential OrbMol-v2 proposed, with harmonic thermal terms. Each is one reaction of free molecules in the gas, which was listed by rule, and the pair may react faster in another way. Against measurements on small molecules, ωB97M-V missed three of our five marks. Its reaction enthalpies are off by 7 kJ/mol on average (8%) in 27 cases with no transition metal, which passed, and by 20 (24%) in 14 with one, which missed. Its 16 rates of abstraction are off threefold on average, which passed. Its 12 other rates are off twentyfold, and their changes between like cases by 106%, which missed. The worst are its only two of transition metals: Ti(NMe2)4 with NH3 is ten million times too slow, for no known reason, and Fe(CO)4 with H2, which changes spin, 20,000 times too fast. Its 20 activation energies are off by 7 kJ/mol (42%), which missed. In that order CCSD(T), which lacks that Ti case, is off by 6%, 16%, elevenfold, eightfold and 21%. Four more cases have no calculated rate. Nearly all the rates are of silanes and germanes, and none is of Mo, W, Ru, Rh or Ir, nor of an exchange between centres, a silylation, an addition to an oxo or a transfer of O."], "members": [{"member": "Cu(dmap)2 + HN(CH3)2 → Cu(N(CH3)2)(dmap) + Hdmap (dmap is 1-dimethylamino-2-propoxide, C5H12NO)", "ωB97M-V": 100.0, "PW6B95-D3(BJ)": 93.4, "PBE0-D3(BJ)": 87.2, "r²SCAN-D4": 84.0}, {"member": "Ni(dmap)2 + HN(CH3)2 → Ni(N(CH3)2)(dmap) + Hdmap (dmap is 1-dimethylamino-2-propoxide, C5H12NO) (Ni(N(CH3)2)(dmap) as a triplet)", "note": "Its own record has doubts.", "ωB97M-V": 114.5, "PW6B95-D3(BJ)": 107.2, "PBE0-D3(BJ)": 94.5, "r²SCAN-D4": 110.5}], "agreement": {"margin": 4.0, "all methods": {"on_each_member's_sign": {"agree": 2, "disagree": 0}, "on_each_pair's_order": {"agree": 1, "disagree": 0}}, "PW6B95-D3(BJ) against ωB97M-V": {"on_each_member's_sign": {"agree": 2, "disagree": 0}, "on_each_pair's_order": {"agree": 1, "disagree": 0}, "mean_difference": -6.95, "mean_absolute_difference_as_percent_of_the_mean_size": 6.5, "mean_absolute_difference_in_changes_between_members_as_percent_of_their_mean_size": 4.8}, "PBE0-D3(BJ) against ωB97M-V": {"on_each_member's_sign": {"agree": 2, "disagree": 0}, "on_each_pair's_order": {"agree": 1, "disagree": 0}, "mean_difference": -16.4, "mean_absolute_difference_as_percent_of_the_mean_size": 15.3, "mean_absolute_difference_in_changes_between_members_as_percent_of_their_mean_size": 49.7}, "r²SCAN-D4 against ωB97M-V": {"on_each_member's_sign": {"agree": 2, "disagree": 0}, "on_each_pair's_order": {"agree": 1, "disagree": 0}, "mean_difference": -10.0, "mean_absolute_difference_as_percent_of_the_mean_size": 9.3, "mean_absolute_difference_in_changes_between_members_as_percent_of_their_mean_size": 82.8}}}]}